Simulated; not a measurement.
{"formula": "Na2Au3Si2", "space_group": "C2/m", "property": "orbital make-up of the electronic states", "method": {"name": "r²SCAN, with Löwdin's projections of the states", "program": "our DFT code", "known_error": "In our tests on 61 crystals, our DFT code and VASP agreed within 0.05 eV on a centre and 1 point on a share nine times in ten, but another choice of orbitals often changes a share by 10 to 60% of itself, and typically moves a centre by 0.1 eV, or by 0.3 for an early metal's d and 0.7 for a metal's p."}, "notes": ["Our DFT code projects the states on free atoms' orbitals, made orthogonal by Löwdin's method, and our own script averages over energy, so counts and shares are approximate.", "A shell's centre is the mean energy of the middle 80% of its filled states, over all its element's atoms, and its marks are the means around their 10% and 90% points. Its count includes its share of the bonds, so a formally empty shell has one too.", "Energies are from the Fermi level, and states are counted down to −12 eV, or −17 for Si 3p. A shell may have gaps between its marks, so its centre is a mean and needn't be a level. Weight in a distant band can pull a mark far out, and the centre too.", "Densities of states are of both spins, and are converged to about 5%, except beside narrow peaks and in dips. Those at the Fermi level are averaged over about 0.1 eV, so beside a steep edge they take in its tail.", "The rest of the states lies in shells that aren't named, such as most elements' outer s, or in no orbital, as between the atoms. Most metals' empty p shells aren't projected on, so their neighbours' counts and shares take in part of that weight.", "These states are calculated without spin–orbit coupling, which would split Au 5d."], "structure": {"cell": {"a": 10.827, "b": 4.367, "c": 6.286, "beta": 114.13}, "sites": [["Na", "4i", 0.371, 0, 0.67], ["Au", "2a", 0, 0, 0], ["Au", "4i", 0.3062, 0, 0.1625], ["Si", "4i", 0.0882, 0, 0.6961]], "relaxed_in": "r²SCAN", "starting_structure": "a guess, made by putting other elements into another crystal's structure, and relaxing or resizing it with learned potentials"}, "values": {"filled_shells": {"Au 5d": {"electrons_per_atom": 9.7, "centre_eV": -4.91, "lower_mark_eV": -6.4, "upper_mark_eV": -3.6}, "Si 3p": {"electrons_per_atom": 3.3, "centre_eV": -3.46, "lower_mark_eV": -7.1, "upper_mark_eV": -0.7}}, "states_at_the_fermi_level_per_eV_per_atom": 0.19, "mean_states_per_eV_per_atom_in_ranges_from_the_fermi_level": {"−1.5 to 0 eV": 0.27, "−0.3 to 0 eV": 0.2, "0 to 0.3 eV": 0.2, "0 to 1.5 eV": 0.25}, "shares_at_the_fermi_level_percent": {"Si 3p": 52, "Au 5d": 12, "the rest": 36}, "states_at_the_fermi_level_per_eV_per_atom_of_its_element": {"Au 5d": 0.053, "Si 3p": 0.34}}, "ground_state": {"method": "r²SCAN", "program": "our DFT code", "energy_above_hull_meV_per_atom": 2, "magnetic_order": "none"}, "notes_on_the_results": {"notes": ["Within 1.5 eV of the Fermi level the density of states, per eV and atom and averaged over about 0.1 eV, is highest (0.39) at the lower end of that range. Within 1.5 eV of the Fermi level it is lowest (0.19) at the Fermi level."]}, "run_times": {"this_property": ["Our DFT code, r²SCAN single point with density of states (7 atoms, 486 k-points, 3,468-point k-mesh for the density of states): 43 s on 16 vCPUs (Intel Xeon)."]}}